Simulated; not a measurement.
{"formula": "Ag2SiTe3", "space_group": "P2_1/c", "property": "effective masses", "method": {"name": "r²SCAN+rVV10 without spin–orbit coupling or phonons, as the bare bands' conductivity masses, averaged over each edge's carriers at 300 K", "program": "The DFT code and BoltzTraP2 26.3.1", "known_error": "In our tests against HSE06 with spin–orbit coupling, r²SCAN's mean masses were 8% off for the electrons of 12 semiconductors and 13% off for the holes of nine, which were mostly too light."}, "notes": ["A carrier's mass is the harmonic mean over directions.", "The distance to the next band is the least at one k-point, among the states within 0.1 eV of the edge.", "Spin–orbit coupling on its heavy atoms can change the masses markedly.", "Coordinates of k are in the reciprocal axes of the conventional cell.", "The remaining notes are on the crystal's structure and ground state.", "r²SCAN+rVV10 puts Cu's and Ag's filled d levels too high, so such a compound's gap is typically 0.6 to 1.1 eV too narrow, and can close."], "caution": "Some of these results are doubtful; see the notes after them.", "values": {"electron_mass_mₑ": 0.55, "electron_masses_by_direction_mₑ": {"along b": 0.41, "at 5° from a": 0.45, "at 5° from the normal to the ab plane": 1.3}, "electron_density_of_states_mass_mₑ": 1.5, "effective_density_of_conduction_states_at_300_K_per_cm3": 4.5e+19, "conduction_bottom_at": "near k = (0.33, 0.31, −0.33)", "distance_to_the_next_conduction_band_eV": 0.18, "hole_mass_mₑ": 0.71, "hole_masses_by_direction_mₑ": {"at 20° from [10−1]": 0.32, "along b": 1.7, "at 21° from [101]": 1.8}, "hole_density_of_states_mass_mₑ": 1.3, "effective_density_of_valence_states_at_300_K_per_cm3": 3.9e+19, "valence_top_at": "zone-boundary point k = (0.5, 0, 0)", "distance_to_the_next_valence_band_eV": 0.0}, "structure": {"cell": {"a": 7.189, "b": 7.322, "c": 14.756, "beta": 117.59}, "sites": [["Ag", "4e", 0.0135, 0.1513, 0.3485], ["Ag", "4e", 0.2556, 0.5444, 0.763], ["Si", "4e", 0.3373, 0.6533, 0.5019], ["Te", "4e", 0.0153, 0.7381, 0.8479], ["Te", "4e", 0.3362, 0.1955, 0.0232], ["Te", "4e", 0.3885, 0.6933, 0.1614]], "relaxed_in": "r²SCAN+rVV10", "starting_structure": "a guess, made by putting other elements into another crystal's structure, and relaxing or resizing it with learned potentials"}, "ground_state": {"method": "r²SCAN+rVV10", "program": "dft", "energy_above_hull_meV_per_atom": 15, "magnetic_order": "none"}, "notes_on_the_results": {"notes": ["With spin–orbit coupling the valence top is at Γ, so the holes' masses may differ from these."]}, "run_times": {"this_property": ["r²SCAN+rVV10 single point with band energies, 7 runs (24 atoms, 36 k-points): from 12 s (bands at 2 k-points) to 96 s (bands at 320 k-points) on 16 vCPUs (AMD EPYC), summing to 7.1 min.", "BoltzTraP2, band interpolation and Boltzmann transport (24 atoms, 7 bands, 696 irreducible k-points): 12 s on 4 vCPUs (AMD EPYC).", "Together these used 1.9 vCPU-hours."]}}